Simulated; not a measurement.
{"film": "amorphous InGaZnO₄ of low density (4.75 g/cm³)", "defect": "one H in an oxygen vacancy", "series": "Single H atoms in oxygen vacancies in amorphous InGaZnO₄ of low density (4.75 g/cm³), from site to site", "method": "Plane-wave PAW DFT in our DFT code, at the one k-point (¼, ¼, ¼) and at the film's own fixed lattice. r²SCAN found the structures, with the middle of a smooth cutoff at 330 eV in the searches and then at 540 eV. HSE06, DD-PBE0 and HISS are single points at those structures, at 510 eV. DD-PBE0 has 1/ε∞ = 0.337 of exact exchange, by the film's calculated ε∞, and HISS is a double range-separated hybrid. An even number of electrons was relaxed without spin, and then tested for a lower magnetic state in r²SCAN, but in the hybrids only at saddles with a narrow gap. \"HSE06, relaxed\" is no single point, but has each structure converged again in HSE06. At each charge DFT relaxed starting structures about the site, and for a full shell that stayed there a learned potential proposed more. The lowest form at the site was taken, which needn't be the lowest in the cell. Where hops were searched, it then settled, step by step, into any lower minimum that it reaches with its electrons kept, either over less than 0.2 eV or, if that minimum is no hop away, by a way no higher than its lowest hop. Values are for the settled form unless they say otherwise. Only forms with the H on metal were searched, and a hydroxyl beside trapped electrons may lie lower. Further electrons count as the defect's if a metal within 4.2 Å of the H has a good share of them, so their trap may be a new bond beside it. Some starts at −1 moved metals or an O by 1 to 3 Å to make room for one, and how fast such a form arises is unknown. The learned potential followed up only the first round of those starts, and only where that gave a new or lower form. A hop moves an O or H by over 1.5 Å to another site, or changes what an H is bonded to. It keeps any trapped electrons at every minimum and saddle on its way, and in r²SCAN has a barrier back of at least 0.15 eV. Its barrier is r²SCAN's highest saddle over the start, with no zero-point energy or correction for images. Where it has several, those within 0.1 eV of that one were tested too, and some lower ones, as where its prefactor is large. Its rate adds the waiting time over any of them that lengthens the wait by a quarter or more in some method. An untested one may still be the slowest. A rate is along that one way, and counts no time in any minimum but the start. A hop's end may fall further. A single hop may be undone, so these aren't the activation energies of diffusion. Climbing-image nudged elastic bands (NEBs) ran towards the likeliest neighbouring minima. A saddle was sought at each hump, and any that converged was relaxed down both sides, until saddles, or NEBs with no hump, joined the two ends, or a few rounds had run. The lowest hops found are given, with each sort of end in turn. Rates are from harmonic transition-state theory with quantum modes and no thermal expansion, times Skodje and Truhlar's tunnelling factor for a parabolic barrier. A prefactor is one saddle's rate divided by exp(−barrier/kT), so it includes the zero-point energy, which the barrier leaves out. Every method's rate has r²SCAN's prefactor, in which any other mode within 15 cm⁻¹ of zero counts as 15. The modes are the whole cell's, at the lower cutoff. Structures and charges are r²SCAN's. In, Ga and Zn count as bonded to O within 2.65, 2.35 and 2.5 Å, and to H within 2.45, 2.2 and 2.25. A bond to O is broken or made if it passes that by 0.15 Å on both sides. Coordinates are in Å from the O, the vacant site, the H or the middle of two H.", "film's_making": "The film is modelled by 8 cubic, periodic and stoichiometric cells of 168 atoms, with no surface and no hydrogen of their own. A learned potential cooled each from a melt, at 10 K/ps from 1,900 to 700 K, in a swollen box that it then released, which left it less dense, with wider voids. r²SCAN relaxed the cells to zero pressure, though a cube keeps a shear stress of about 1 GPa, and aged them: it put a vacancy (neutral, and +2) or a proton at each O, or a hydride beside each metal atom, relaxed, undid that and relaxed again, and kept any form that was over 0.04 eV lower with no O–O or metal–metal bond. A wider search can still find lower ones. A sputtered or ALD film isn't made so, and its structure may differ.", "known_errors": "At 34 sites r²SCAN's search was repeated with twice the effort and another seed. Of their 50 lowest barriers, 37 stayed within 0.05 eV. The rest moved by a median of 24%, and three several-fold, mostly as the defect began in another form. At the full cutoff and with opposite finite differences, 12 hops' r²SCAN prefactors moved by 0.08 of a decade (root mean square; 20%), but the harmonic approximation itself wasn't tested. Converged again in cells eight times as large, in r²SCAN at the lower cutoff, 61 barriers moved by 0.10 eV (root mean square; 12% of their mean), and most where the defect rearranges the film widely. Nine more had saddles whose filled level lay over r²SCAN's conduction edge or within 0.3 eV of it, and at least four of those ionised. Even with their electrons kept at the defect, the nine fell by 25% on average (17% in HSE06 at those structures), and two by over 75%. At the same structures, 31 r²SCAN barriers differed in VASP by 0.05 eV (root mean square; 6%). Against the RPA at the same structures, 36 barriers of defects with H were on average 12% lower in r²SCAN, and 7 to 8% in HSE06 and DD-PBE0, while HISS's scattered by 12%. For 24 of bare vacancies, the root mean square difference was 5% in HSE06 and DD-PBE0, 10% in r²SCAN and 14% in HISS.", "lab_check": "We found no measured barrier or rate that is known to be this defect's, so these values are unchecked. Models of films' anneals and transistors' drift that were built on like calculations have missed their tests against measurements.", "cell": {"atoms": "In24 Ga24 Zn24 O96", "side_Å": 13.84, "film's_density_g/cm³": 4.75}, "site": "cell 6, site 164 (In3), an O that was chosen at random, apart from its cell's others", "charges": [{"charge": "+1", "start": {"vacant_O_site_in_the_perfect_film": {"its_metals_(and_how_many_O_each_has)": "In at 2.08 Å (5 O), In at 2.09 Å (6 O), In at 2.12 Å (5 O)", "Bader_charge_e": -1.26, "electron's_potential_energy_over_the_mean_at_O_eV": 0.51}, "hydrogen_is": "H on metal", "hydrogen": [{"nearest_O_Å": 2.636, "its_metals": "In at 2.03 Å (5 O), In at 2.07 Å (5 O), In at 2.35 Å (4 O)", "Bader_charge_e": -0.49}]}, "search": "36 relaxations at neighbouring places, 19 NEBs and 23 saddles", "hops": [{"hop": "from H on metal to a hydroxyl", "saddles_on_the_way": 1, "H_moves_Å": [2.67], "film's_change": {"furthest_move": "Ga by 0.65 Å", "move_over_0.5_Å": "1 Ga and 1 O", "bonds_broken": "1 In–O", "bonds_made": "1 Ga–O"}, "saddle": {"its_unstable_mode_moves_most": "H", "hydrogen": [{"nearest_O_Å": 1.431, "next_O_Å": 2.69, "between_those_O_Å": 2.82, "nearest_O's_metals": "Ga at 1.94 Å (4 O), In at 2.13 Å (6 O), In at 2.17 Å (6 O)", "its_metals": "In at 2.00 Å (4 O), In at 2.06 Å (4 O)", "Bader_charge_e": -0.12}], "atoms_within_3.5_Å_of_the_moving_H_xyz": "H 0.00 0.00 0.00; O 1.35 0.02 0.48; In -0.40 1.31 -1.45; In -1.20 -1.15 1.22; O 0.46 2.66 -0.01; O 0.26 -2.61 0.70; Ga 1.98 1.83 0.75; In 2.46 -0.67 -1.24; O 1.32 0.54 -2.53; In 1.98 -1.53 1.79; O 0.02 -1.08 2.90; O -2.66 0.34 1.74; Ga 0.06 -3.19 -1.00; O -2.48 2.06 -1.11; O 1.29 -2.37 -2.11", "imaginary_wavenumber_cm⁻¹": 1304}, "end": {"hydrogen_is": "a hydroxyl", "hydrogen": [{"nearest_O_Å": 0.967, "next_O_Å": 2.35, "between_those_O_Å": 2.7, "nearest_O's_metals": "Ga at 2.07 Å (5 O), In at 2.14 Å (6 O), In at 2.24 Å (6 O)", "Bader_charge_e": 0.55}], "trapped_electrons": {"of_the_highest_filled_level": "In with 4 O has 19% (and gains 0.60 e), In with 4 O has 12% (and gains 0.47 e)", "closest_of_those_metals": "In–In at 3.34 Å, against 3.61 in the perfect film"}}, "end_over_the_start_eV": {"r²SCAN": 0.38, "HSE06": 0.32, "DD-PBE0": 0.39, "HISS": 0.47, "HSE06, relaxed": 0.32}, "barrier_eV": {"r²SCAN": 1.28, "HSE06": 1.33, "DD-PBE0": 1.43, "HISS": 1.53, "HSE06, relaxed": 1.32}, "barrier's_range_across_methods": {"eV": 0.25, "percent_of_their_mean": 18}, "repeats": [{"method": "Exact exchange with RPA correlation in our DFT code, on r²SCAN's orbitals, with a screening cutoff of 200 eV and at the same k-point and structures. The program warns of so coarse a mesh, but in one InGaZnO₄ cell a 2×2×2 one moved a level and two barriers by under 0.01 eV (about 1% of a barrier).", "barrier_eV": 1.46}], "zero-point_change_eV": -0.04, "rates": {"100 °C": {"prefactor_THz": 200.0, "log10_of_the_rate_per_second": {"r²SCAN": -3.0, "HSE06": -3.6, "DD-PBE0": -5.0, "HISS": -6.3, "HSE06, relaxed": -3.5}, "range_in_decades": 3.4, "H's_rate_over_D's": 3.3}, "250 °C": {"prefactor_THz": 81.0, "log10_of_the_rate_per_second": {"r²SCAN": 1.6, "HSE06": 1.1, "DD-PBE0": 0.1, "HISS": -0.8, "HSE06, relaxed": 1.2}, "range_in_decades": 2.4, "H's_rate_over_D's": 1.9}, "400 °C": {"prefactor_THz": 61.0, "log10_of_the_rate_per_second": {"r²SCAN": 4.2, "HSE06": 3.8, "DD-PBE0": 3.1, "HISS": 2.3, "HSE06, relaxed": 3.9}, "range_in_decades": 1.9, "H's_rate_over_D's": 1.7}}}, {"hop": "from H on metal to a hydroxyl", "saddles_on_the_way": 1, "H_moves_Å": [3.51], "film's_change": {"furthest_move": "Zn by 0.38 Å"}, "saddle": {"its_unstable_mode_moves_most": "H", "hydrogen": [{"nearest_O_Å": 1.455, "its_metals": "In at 1.95 Å (4 O), In at 2.08 Å (5 O)", "Bader_charge_e": -0.07}], "atoms_within_3.5_Å_of_the_moving_H_xyz": "H 0.00 0.00 0.00; O 0.02 -1.07 0.99; In -0.68 1.79 -0.40; In 1.74 0.51 1.02; O 0.32 1.99 1.51; In -0.39 -2.48 -0.49; O 0.96 -1.71 -1.84; O -2.17 1.02 -1.65; O 2.97 -1.15 0.52; O -2.39 -2.09 -0.77; In -0.81 -1.37 2.90; Ga 2.75 -1.75 -1.18; O -2.60 -0.19 2.33", "imaginary_wavenumber_cm⁻¹": 1228}, "end": {"hydrogen_is": "a hydroxyl", "hydrogen": [{"nearest_O_Å": 0.976, "next_O_Å": 2.19, "between_those_O_Å": 2.82, "nearest_O's_metals": "In at 2.15 Å (4 O), In at 2.15 Å (5 O)", "Bader_charge_e": 0.58}], "trapped_electrons": {"of_the_highest_filled_level": "In with 4 O has 16% (and gains 0.47 e), In with 4 O has 16% (and gains 0.55 e)", "closest_of_those_metals": "In–In at 3.02 Å, against 3.61 in the perfect film"}}, "end_over_the_start_eV": {"r²SCAN": -0.09, "HSE06": -0.18, "DD-PBE0": -0.11, "HISS": 0.0, "HSE06, relaxed": -0.2}, "barrier_eV": {"r²SCAN": 1.54, "HSE06": 1.62, "DD-PBE0": 1.77, "HISS": 1.92, "HSE06, relaxed": 1.62}, "barrier's_range_across_methods": {"eV": 0.37, "percent_of_their_mean": 22}, "zero-point_change_eV": -0.05, "rates": {"100 °C": {"prefactor_THz": 240.0, "log10_of_the_rate_per_second": {"r²SCAN": -6.5, "HSE06": -7.5, "DD-PBE0": -9.5, "HISS": -11.5, "HSE06, relaxed": -7.4}, "range_in_decades": 5.0, "H's_rate_over_D's": 2.9}, "250 °C": {"prefactor_THz": 110.0, "log10_of_the_rate_per_second": {"r²SCAN": -0.8, "HSE06": -1.6, "DD-PBE0": -3.0, "HISS": -4.4, "HSE06, relaxed": -1.5}, "range_in_decades": 3.6, "H's_rate_over_D's": 1.9}, "400 °C": {"prefactor_THz": 80.0, "log10_of_the_rate_per_second": {"r²SCAN": 2.3, "HSE06": 1.7, "DD-PBE0": 0.6, "HISS": -0.4, "HSE06, relaxed": 1.8}, "range_in_decades": 2.8, "H's_rate_over_D's": 1.6}}}, {"hop": "H moves among the metals", "saddles_on_the_way": 1, "H_moves_Å": [3.54], "film's_change": {"furthest_move": "Zn by 1.41 Å", "move_over_0.5_Å": "1 Zn, 2 In and 2 O", "bonds_broken": "2 In–O and 1 Zn–O", "bonds_made": "1 In–O and 1 Zn–O"}, "saddle": {"its_unstable_mode_moves_most": "H", "hydrogen": [{"nearest_O_Å": 2.379, "its_metals": "Zn at 1.86 Å (4 O), In at 2.26 Å (4 O)", "Bader_charge_e": -0.44}], "atoms_within_3.5_Å_of_the_moving_H_xyz": "H 0.00 0.00 0.00; Zn -0.41 1.75 -0.47; In -0.07 -2.25 0.18; O -1.97 -1.17 0.65; Zn -1.57 0.27 2.02; O -0.91 0.76 -2.32; O 1.66 1.70 -1.17; In -2.31 -0.45 -1.30; O 2.53 -0.98 -0.89; O -2.34 1.82 0.07; O 1.32 -2.19 1.68; In 1.17 0.53 -2.89; Ga 3.20 0.71 -0.48; O -0.98 2.24 2.50", "imaginary_wavenumber_cm⁻¹": 334}, "end": {"hydrogen_is": "H on metal", "hydrogen": [{"nearest_O_Å": 2.619, "its_metals": "Zn at 1.66 Å (4 O), Zn at 1.76 Å (4 O)", "Bader_charge_e": -0.42}]}, "end_over_the_start_eV": {"r²SCAN": 1.39, "HSE06": 1.52, "DD-PBE0": 1.64, "HISS": 1.74, "HSE06, relaxed": 1.49}, "barrier_eV": {"r²SCAN": 2.05, "HSE06": 2.18, "DD-PBE0": 2.33, "HISS": 2.48, "HSE06, relaxed": 2.17}, "barrier's_range_across_methods": {"eV": 0.44, "percent_of_their_mean": 20}, "zero-point_change_eV": -0.1, "rates": {"100 °C": {"prefactor_THz": 1700.0, "log10_of_the_rate_per_second": {"r²SCAN": -12.4, "HSE06": -14.2, "DD-PBE0": -16.2, "HISS": -18.3, "HSE06, relaxed": -14.0}, "range_in_decades": 5.9, "H's_rate_over_D's": 1.5}, "250 °C": {"prefactor_THz": 1200.0, "log10_of_the_rate_per_second": {"r²SCAN": -4.6, "HSE06": -5.9, "DD-PBE0": -7.3, "HISS": -8.9, "HSE06, relaxed": -5.8}, "range_in_decades": 4.2, "H's_rate_over_D's": 1.4}, "400 °C": {"prefactor_THz": 1000.0, "log10_of_the_rate_per_second": {"r²SCAN": -0.3, "HSE06": -1.3, "DD-PBE0": -2.4, "HISS": -3.6, "HSE06, relaxed": -1.2}, "range_in_decades": 3.3, "H's_rate_over_D's": 1.3}}, "notes": ["Its prefactor is unusually large, as the modes are much softer at the saddle. The harmonic rate may be too high."]}]}], "note_on_the_runs": "A run of rough relaxations has up to four, with the time of all and the steps of the longest.", "run_times": ["rough r²SCAN relaxations of a search, in our DFT code, 9 runs (168 atoms): 320 to 609 s each on 8 vCPUs (AMD EPYC).", "rough r²SCAN bands, with their saddles and descents, in our DFT code, 19 runs (168 atoms): 407 to 2,225 s each on 8 vCPUs (AMD EPYC).", "r²SCAN saddle search and single point, in our DFT code, 3 runs (168 atoms): 409 to 434 s each on 8 vCPUs (AMD EPYC).", "single points in HSE06, DD-PBE0, HISS, with the search for lower states, in our DFT code, 6 runs (168 atoms): 42 to 62 s each on one H200.", "HSE06 saddle search and single point, in our DFT code, 2 runs (168 atoms): 38 to 42 s each on one H200.", "r²SCAN relaxation and single point, in our DFT code, 3 runs (168 atoms): 297 to 423 s each on 8 vCPUs (AMD EPYC).", "HSE06 relaxation and single point, in our DFT code, 2 runs (168 atoms): 27 to 31 s each on one H200.", "the whole cell's rough r²SCAN force constants, by finite differences, in our DFT code, 4 runs (168 atoms): 207 to 269 s each on one H200.", "HSE06 relaxation and single point, in our DFT code (168 atoms): 27 s on one H100.", "HSE06 saddle search and single point, in our DFT code (168 atoms): 39 s on one H100.", "single point with r²SCAN, then the RPA, in our DFT code, 2 runs (168 atoms): 129 to 133 s each on one H200."]}